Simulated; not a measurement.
{"property": "local vibrational modes of a defect", "host": "zinc-blende BAs", "formula": "BAs", "defect": "an interstitial H", "symbol": "H_i", "charge": "0", "space_group_of_the_host": "F-43m", "series": ["Local modes of an interstitial atom in zinc-blende BAs", "Local modes of H_i in zinc-blende BAs, by charge", "Local modes of H_i(0) across hosts"], "method": "Every value is calculated by DFT, and not measured, in the plane-wave PAW program VASP 6.6.1, and is in the meta-GGA r²SCAN unless it's under another method's name. The cell has 64 sites, on the lattice of r²SCAN in our DFT code, with a shifted 2×2×2 k-mesh, a cutoff of 500 eV and the PAW files As_GW, B_GW and H_GW. Each run began with a rough one in PBEsol. The form and spin that it starts from were the lowest at this charge in HSE06, in a search of many sites, shapes and spins in our DFT code, on an earlier build, in which this charge is stable for some Fermi levels. That leaves out states whose carrier spreads into the host's bands. Such a search misses a lower form in about 4% of cases. r²SCAN relaxed that start, and moved the light atom (H#1) by ±0.02 Å along three axes. The other force constants began as the perfect supercell's in r²SCAN, with guessed springs for new bonds. Those that a local mode needs were then calculated, by further moves along it, until at least 95% of it lay along calculated moves. That analysis is by our own code. To compare methods, r²SCAN, the screened hybrid HSE06 and the GGAs PBEsol and RPBE were each set to relax the defect in a cell of 64 sites with one k-point, and to move it there along the highest of those modes, up to three (only the highest of a degenerate set), allowing for a small change in their shape. All keep that one lattice. Each method's own would change its values. A stretch's anharmonic levels solve Schrödinger's equation on r²SCAN's curve along that mode alone. That leaves out its coupling to bends, rotation and the neighbours' own motion, which matters most for H between two atoms or in a strong hydrogen bond. There is no dispersion term, spin–orbit coupling, temperature or zero-point expansion of the lattice.", "lab_check": "For modes of H, r²SCAN passed a check against 43 measured lines, mostly stretches, in Si, Ge, III–V and II–VI compounds and oxides. Taking the anharmonic fundamental where one is given, it was 3.3% off on average and 12% at worst, and its changes between defects in one host were 15% off, with the right sign in all 61 that were over 3%. Ten of those stretches have only a harmonic value, which was 5% too high on average. With the same anharmonic shifts, HSE06 was about 4% off (mostly too high), PBEsol 6% (mostly too low) and RPBE 3%. Over both H and heavier atoms, 45 isotope shifts were 4.6% off. Most of the measured lines were read in abstracts, reviews and tables, and no mode in a gap of the host's bands was among them.", "known_error": "No larger cell was tried in this host. In silicon, a cell of this size with this k-mesh mostly gave wavenumbers up to 3% lower than one of 216 sites, and another structure for H beside Pt or Ag. Harder PAW files at 950 eV changed 115 defects' modes by 0.5% on average and 7% at most. Moving every atom changed three defects' by at most 0.2%. A mode near a band's edge can count as local in one cell and not in another, and one can be missed if it's weakly localised, above all in a gap, or if it lies mostly on a displaced neighbour. Under 1,000 cm⁻¹ HSE06's values, which come from its forces, are now and then rough. ", "definitions": "A local mode here lies outside the perfect crystal's phonon bands (over 1% above their top, or in a gap and 2.5% clear of them), and has at least 30% of its kinetic energy on the light atoms and their neighbours. The defect's other atoms may have modes of their own, which are given apart, and only where they were calculated and lie over 2% above the bands. The point group is that of the atoms within about 3 Å of the defect, to 0.05 Å. Modes that it makes degenerate are given as one, at their mean, since the cell's shape and its k-points can split them, and can lower the point group too. Wavenumbers are harmonic unless they're called anharmonic, and are for each element's commonest isotope. Whether a mode shows in infrared absorption or Raman scattering isn't calculated. A light atom's force constants and own wavenumbers are with every other atom held, along its three principal axes, and aren't lines of a spectrum. Its quartiles are those of the wavenumbers among which its kinetic energy along that axis is shared once all atoms move. Inside the host's bands these are rough, since they rest mostly on the perfect crystal's force constants, and are no sharp lines. A small v is a vacancy.", "notes": ["HSE06 has no value for a mode that may mix strongly with others in that method, or that it found unstable.", "PBEsol has no value for a mode that may mix strongly with others in that method, or that it found unstable.", "RPBE has no value for a mode that may mix strongly with others in that method, or that it found unstable."], "structure_in_r²SCAN": {"shape": "One H lies between the sites, with 1 B at 1.21 Å. Of the host's other atoms, these have drawn apart: B–As from 2.07 to 2.94 Å.", "point_group": "C3v", "atoms_Å": {"H#1": "0.000 0.000 0.000", "B#2": "-0.696 -0.697 -0.696", "As#3": "0.999 0.998 0.999", "B#4": "1.958 1.956 -0.494", "B#5": "-0.494 1.956 1.958", "B#6": "1.958 -0.494 1.958"}, "largest_force_left_eV/Å": 0.003}, "electrons_in_r²SCAN": {"net_spin_μB": 1, "moments_in_the_atoms'_spheres_μB": {"B#2": 0.14, "As#3": 0.28}, "least_gap_within_one_spin_at_the_k_point_eV": 1.2, "energies_of_other_net_spins_above_it_unrelaxed_with_64_sites_and_one_k_point_eV": {"3 μB": 2.16}}, "top_of_the_host's_phonon_bands_in_r²SCAN": "732 cm⁻¹, from the force constants of a perfect cell of 216 sites. Those lack the long-range field of the longest longitudinal optical waves, which may lie higher, or in a gap. Without that field a gap among the optical bands can also close, and a mode in it then isn't listed.", "local_modes": [{"r²SCAN_wavenumber_cm⁻¹": 2355, "degeneracy": 1, "lies": "222% above the host's phonon bands", "motion": "It mainly stretches B#2–H#1.", "shares_of_its_kinetic_energy": {"H#1": 0.95, "B#2": 0.05}, "moves_for_a_longest_of_1": {"H#1": "0.58 0.58 0.58", "B#2": "-0.04 -0.04 -0.04"}, "changes_of_bonds_with_those_moves": {"H#1–B#2": 1.07, "H#1–As#3": -1.0}, "direction_of_H#1's_move": "0° from a ⟨111⟩ direction", "isotopes_in_r²SCAN": [{"change": "D in place of H at H#1", "wavenumber_cm⁻¹": 1706, "shift_cm⁻¹": -648.4, "ratio_of_H's_to_D's": 1.38}, {"change": "¹⁰B in place of ¹¹B at B#2", "wavenumber_cm⁻¹": 2360, "shift_cm⁻¹": 5.4}], "anharmonic_in_r²SCAN": {"fundamental_cm⁻¹": "not given, as the stretch pulls on the neighbours too hard for one coordinate to describe it, which makes its harmonic value rough too", "change_in_B#2–H#1_in_Å_and_energy_in_eV": ["-0.316 1.796", "-0.158 0.319", "0.000 0.000", "0.158 0.185", "0.316 0.649", "0.474 1.538"]}, "by_method_with_64_sites_and_one_k_point_cm⁻¹": {"r²SCAN": 2334, "HSE06": 2397, "PBEsol": 2333, "RPBE": 2384}, "methods'_range_as_%_of_their_mean": 2.7}, {"r²SCAN_wavenumber_cm⁻¹": 749, "degeneracy": 2, "split_in_this_cell_into_cm⁻¹": [749, 748], "lies": "2% above the host's phonon bands, but so near them that the longest longitudinal optical waves, which the cell lacks, may reach it", "shares_of_its_kinetic_energy": {"B#2": 0.62, "H#1": 0.14}, "isotopes_in_r²SCAN": [{"change": "D in place of H at H#1", "no_value": "It then mixes with other modes, or no longer counts as local."}], "by_method_with_64_sites_and_one_k_point_cm⁻¹": {"r²SCAN": 738, "HSE06": 748}, "methods'_range_as_%_of_their_mean": 1.2}, {"r²SCAN_wavenumber_cm⁻¹": 599, "degeneracy": 1, "lies": "in the gap between the host's phonon bands, from 324 to 615 cm⁻¹", "motion": "It's mostly a motion of other atoms, with under a tenth of its kinetic energy on H#1.", "shares_of_its_kinetic_energy": {"B#2": 0.55, "H#1": 0.03, "B#5": 0.02, "As#3": 0.02, "B#4": 0.02, "B#6": 0.02}, "moves_for_a_longest_of_1": {"H#1": "-0.45 -0.30 -0.47", "B#2": "-0.58 -0.57 -0.58", "As#3": "0.05 0.05 0.04", "B#4": "0.13 0.15 0.03", "B#5": "0.03 0.16 0.13", "B#6": "0.13 0.02 0.14"}, "changes_of_bonds_with_those_moves": {"H#1–B#2": 0.3, "H#1–As#3": 0.78}, "isotopes_in_r²SCAN": [{"change": "D in place of H at H#1", "wavenumber_cm⁻¹": 590, "shift_cm⁻¹": -8.7, "ratio_of_H's_to_D's": 1.015}, {"change": "¹⁰B in place of ¹¹B at B#2", "no_value": "It then mixes with other modes, or no longer counts as local."}], "note": "In a cell of 64 sites with one k-point it changed its shape, or by over 6%, so its value is less sure, and the methods aren't compared on it."}, {"r²SCAN_wavenumber_cm⁻¹": 586, "degeneracy": 2, "split_in_this_cell_into_cm⁻¹": [586, 586], "lies": "in the gap between the host's phonon bands, from 324 to 615 cm⁻¹", "motion": "H#1 moves across its bond to B#2: a bend, or wag.", "shares_of_its_kinetic_energy": {"H#1": 0.46, "B#5": 0.08, "B#6": 0.07, "B#4": 0.07, "B#2": 0.05}, "isotopes_in_r²SCAN": [{"change": "D in place of H at H#1", "wavenumber_cm⁻¹": 449, "shift_cm⁻¹": -136.7, "ratio_of_H's_to_D's": 1.304}]}], "light_atoms_in_r²SCAN": [{"atom": "H#1", "neighbours_Å": {"B#2": 1.206, "As#3": 1.729}, "angle_between_them_°": 180, "principal_axes": [{"axis": "-0.58 -0.58 -0.58", "force_constant_eV/Å²": 19.7, "own_wavenumber_cm⁻¹": 2303, "quartiles_cm⁻¹": [2350, 2350, 2350]}, {"axis": "-0.82 0.39 0.43", "force_constant_eV/Å²": 1.47, "own_wavenumber_cm⁻¹": 631, "quartiles_cm⁻¹": [590, 610, 680]}, {"axis": "0.03 -0.72 0.69", "force_constant_eV/Å²": 1.47, "own_wavenumber_cm⁻¹": 630, "quartiles_cm⁻¹": [590, 590, 690]}], "harmonic_zero_point_energy_saved_by_D_meV": 64}], "bonds_by_method_with_64_sites_and_one_k_point_Å": {"H#1–B#2": {"r²SCAN": 1.208, "HSE06": 1.204, "PBEsol": 1.222, "RPBE": 1.209}}, "host_crystal": {"primitive_cell_Å": ["2.3922 -2.3922 0.0000", "-2.3922 0.0000 -2.3922", "2.3922 2.3922 0.0000"], "supercell_matrices": {"64 sites": [[-2, 0, 2], [-2, 0, -2], [-2, -4, -2]]}}, "run_times": ["r²SCAN relaxation, force constants and local modes, in VASP, in the small cell, on a 2×2×2 k-mesh (65 atoms): 3,475 s on 32 vCPUs (Intel Xeon).", "r²SCAN relaxation and displacements, in VASP, in the small cell (65 atoms): 504 s on 16 vCPUs (AMD EPYC).", "HSE06 relaxation and displacements, in VASP, in the small cell (65 atoms): 576 s on 32 vCPUs (Intel Xeon).", "PBEsol relaxation and displacements, in VASP, in the small cell (65 atoms): 221 s on 16 vCPUs (AMD EPYC).", "RPBE relaxation and displacements, in VASP, in the small cell (65 atoms): 210 s on 16 vCPUs (AMD EPYC).", "r²SCAN single point at another spin, in VASP, in the small cell (65 atoms): 36 s on 16 vCPUs (AMD EPYC)."]}